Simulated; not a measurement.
{"reaction": "B(CH3)3 + SiH4 → CH3B(CH3)SiH3 + CH4", "what": "Silylation in the gas: the SiH3 of SiH4 takes the place of CH3 on B, and that leaves with its H.", "about": "One reaction of two uncharged molecules in the gas. The first is a precursor for atomic layer or chemical vapour deposition, a fragment of one or the product of its earlier exchanges, and the other a co-reactant, etchant, by-product or radical that it may meet. Such reactions run where doses overlap, and are only analogues of those on a surface. The reaction was listed by rule, so the same pair may react faster in another way, and its molecules may never have been made. Each is taken as a monomer, though some, such as BH3 and many of Al's, dimerise. Formulas show which atoms are joined, and no multiple bonds.", "method": {"program": "PySCF 2.15.1, in Gaussian basis sets with density fitting. Elements beyond Kr have scalar-relativistic core potentials, and lighter ones no relativity.", "search": "The learned potential OrbMol-v2 searched each molecule's shapes, conformers and spins. It sought the path from random guesses with the bonds half made, and by drawing the free molecules together, and followed each saddle down on both sides. Isomers of one complex are taken to interconvert freely.", "structures": "The lowest few forms of each molecule and the lowest path's saddles were relaxed in ωB97X-D3(BJ), in def2-TZVP with def2-SVP on C and H. So were that path's intermediates, and the reactants' complex and the deepest one where the potential binds them by over 34 kJ/mol, in one whole spin. That functional also gave the harmonic vibrations (by finite differences), the dipoles, the Mayer bond orders and the Hirshfeld charges, whose free atoms are spherical, spin-restricted Hartree–Fock ones.", "energies": "Single points on those structures in def2-TZVPD, with no counterpoise correction. ωB97M-V is the main method, and each molecule has the spin that is lowest in it. Open shells are unrestricted, and so is a singlet saddle, pair's complex or molecule with a partly filled d shell, where ωB97X-D3(BJ) finds that lower. Those states were tested for stability only in that functional, from which the others start. The d⁰ molecules of Cr, Ru and Os were tested too, unless a doubt says otherwise, but are taken as open shells only where all four functionals prefer that by 8 kJ/mol or more, since exact exchange favours it. Other singlet molecules are restricted and untested. r²SCAN has no exact exchange, and usually puts barriers too low. Spin–orbit coupling is left out, but for the levels of free O, OH and halogen atoms, which are from separate first-order PBE0 runs in our DFT code.", "CCSD(T)": "On restricted Hartree–Fock orbitals with a frozen core, in def2-TZVPP, plus MP2's change on going to def2-QZVPP. It isn't extrapolated to a complete basis. Transition metals' outer s and p shells, and the d shells of Ga to Br and In to I, are correlated in these valence bases with no counterpoise correction, which overbinds their saddles and complexes (by up to 26 kJ/mol, or 39%, in a few tests in MP2).", "thermal_terms": "Ideal gases at 1 bar, of rigid rotors with unscaled harmonic vibrations, each in one conformer. The entropy of modes under about 100 cm⁻¹ is damped by Grimme's formula. All the methods share these terms.", "rates": "Transition-state theory from the free reactants over each saddle, with Eckart's tunnelling. That is in series with their meeting, as hard spheres 5 Å across, and with the products' parting, by detailed balance with such a meeting (or for a single product, with its falling apart at kT/h). They're forward rates, in the limit of high pressure, with any complex in a steady state. An error of 10 kJ/mol changes one eightfold at 300 °C. The shared entropies' error can be tenfold too, and isn't in the spread."}, "known_errors": ["Against measurements on small molecules, ωB97M-V missed three of our five marks. Its reaction enthalpies are off by 7 kJ/mol on average (8%) in 27 cases with no transition metal, which passed, and by 20 (24%) in 14 with one, which missed. Its 16 rates of abstraction are off threefold on average, which passed. Its 12 other rates are off twentyfold, and their changes between like cases by 106%, which missed. The worst are its only two of transition metals: Ti(NMe2)4 with NH3 is ten million times too slow, for no known reason, and Fe(CO)4 with H2, which changes spin, 20,000 times too fast. Its 20 activation energies are off by 7 kJ/mol (42%), which missed. In that order CCSD(T), which lacks that Ti case, is off by 6%, 16%, elevenfold, eightfold and 21%. Four more cases have no calculated rate. Nearly all the rates are of silanes and germanes, and none is of Mo, W, Ru, Rh or Ir, nor of an exchange between centres, a silylation, an addition to an oxo or a transfer of O.", "In 47 random cases with a rate, most of them small, a separate search from other random starts gave one over ten times higher in 1 (2%), by 300,000 times, and over ten times lower in 2.", "DFT refines only the potential's lowest saddle for a stage, unless that fails. "], "molecules": {"B(CH3)3": {"spin": "singlet", "reacting_bonds": ["B–C 1.58 Å, order 1.19"], "charges_e": ["B +0.20"], "dipole_D": 0.02, "symmetry_number": 6}, "SiH4": {"spin": "singlet", "reacting_bonds": ["H–Si 1.48 Å, order 0.96"], "dipole_D": 0.0, "symmetry_number": 12}, "CH3B(CH3)SiH3": {"spin": "singlet", "reacting_bonds": ["B–Si 2.03 Å, order 0.97"], "charges_e": ["B +0.11"], "dipole_D": 1.39, "symmetry_number": 2}, "CH4": {"spin": "singlet", "reacting_bonds": ["H–C 1.10 Å, order 1.00"], "dipole_D": 0.0, "symmetry_number": 12}}, "reaction_enthalpy_at_298_K_kJ_mol": {"ωB97M-V": 30.1, "PW6B95-D3(BJ)": 23.7, "PBE0-D3(BJ)": 20.8, "r²SCAN-D4": 23.7, "CCSD(T)": 26.4, "range": "9.3 kJ/mol, 37% of their mean size", "signs": "agree"}, "of_which_zero_point_kJ_mol": 3.9, "reaction_entropy_at_298_K_J_mol_K": 5.9, "ωB97M-V_reaction_free_energy_at_1_bar_kJ_mol": {"100 °C": 27.6, "200 °C": 26.5, "300 °C": 25.3, "400 °C": 24.1}, "paths": [{"whole_spin": "singlet", "tries": 128, "path": "The lowest found. A lower one may exist.", "stages": [{"saddle_between": "the reactants' complex and the products' complex, by descents on the potential, whose saddle is like this one", "imaginary_mode_cm-1": "1003i", "enthalpy_over_the_free_reactants_at_298_K_kJ_mol": {"ωB97M-V": 129.7, "PW6B95-D3(BJ)": 119.8, "PBE0-D3(BJ)": 102.3, "r²SCAN-D4": 108.4, "CCSD(T)": 128.5, "range": "27.4 kJ/mol, 23% of their mean size", "signs": "agree"}, "of_which_zero_point_kJ_mol": 13.0, "entropy_at_298_K_J_mol_K": -153.3, "parting": ["B–C 1.80 Å, order 0.71", "H–Si 1.93 Å, order 0.27"], "forming": ["B–Si 2.09 Å, order 0.70", "H–C 1.40 Å, order 0.38"], "other_bonds_between_the_two": ["B–H 1.26 Å, order 0.34"], "charge_on_the_first_reactants_atoms_e": -0.08, "structure_Å": "C 0.00 0.00 0.00; H 0.83 -0.15 0.72; H -0.50 -0.97 -0.11; H -0.72 0.69 0.47; B 0.58 0.53 -1.40; C 1.35 2.12 -1.05; H 2.13 1.69 -0.41; H 0.77 2.84 -0.45; H 1.83 2.64 -1.89; C 1.66 -0.31 -2.24; H 2.56 -0.47 -1.62; H 1.98 0.18 -3.17; H 1.28 -1.31 -2.51; Si -1.10 0.60 -2.65; H 0.25 1.69 -1.80; H -2.27 1.35 -2.12; H -1.46 -0.84 -2.72; H -0.84 1.09 -4.04"}]}], "rates": {"°C": [100, 200, 300, 400], "log10_rate_constant_cm3_per_molecule_and_s": {"ωB97M-V": [-32.2, -28.2, -25.5, -23.5], "PW6B95-D3(BJ)": [-30.8, -27.1, -24.6, -22.8], "PBE0-D3(BJ)": [-28.3, -25.1, -23.0, -21.4], "r²SCAN-D4": [-29.2, -25.8, -23.5, -21.9], "CCSD(T)": [-32.0, -28.0, -25.4, -23.4], "range": [3.9, 3.1, 2.5, 2.1]}, "ωB97M-V_log10_chance_per_collision": [-22.9, -18.9, -16.3, -14.4], "ωB97M-V_limited_at_300_°C_by": "a saddle", "ωB97M-V_tunnelling_factor_at_the_highest_saddle": [2.0, 1.5, 1.3, 1.2]}, "run_times": ["search over shapes, conformers and spins, with the learned potential OrbMol-v2, 4 runs (5 to 13 atoms): 9 to 24 s each on 4 vCPUs (AMD EPYC, Intel Xeon).", "ωB97X-D3(BJ) relaxations and vibrations, and single points in four functionals, in PySCF, 4 runs (5 to 13 atoms): 15 to 286 s each on 4 vCPUs (AMD EPYC).", "search for a reaction's path, with the learned potential OrbMol-v2, 2 runs (18 atoms): 481 to 517 s each on 16 vCPUs (AMD EPYC).", "ωB97X-D3(BJ) saddle search and vibrations, and single points in four functionals, in PySCF (18 atoms): 413 s on 8 vCPUs (AMD EPYC).", "CCSD(T) in a triple-zeta basis, and MP2 in that and a quadruple-zeta one, in PySCF (18 atoms): 1,020 s on 16 vCPUs (AMD EPYC).", "CCSD(T) in a triple-zeta basis, and MP2 in that and a quadruple-zeta one, in PySCF, 2 runs (13 atoms): 233 to 343 s each on 8 vCPUs (AMD EPYC).", "CCSD(T) in a triple-zeta basis, and MP2 in that and a quadruple-zeta one, in PySCF, 2 runs (5 atoms): 7 to 38 s each on 4 vCPUs (AMD EPYC)."]}